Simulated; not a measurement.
{"formula": "La2MnIn8", "space_group": "P4/mmm", "property": "orbital make-up of the electronic states", "method": {"name": "r²SCAN, with Löwdin's projections of the states", "program": "our DFT code", "known_error": "In our tests on 61 crystals, our DFT code and VASP agreed within 0.05 eV on a centre and 1 point on a share nine times in ten, but another choice of orbitals often changes a share by 10 to 60% of itself, and typically moves a centre by 0.1 eV, or by 0.3 for an early metal's d and 0.7 for a metal's p."}, "notes": ["Our DFT code projects the states on free atoms' orbitals, made orthogonal by Löwdin's method, and our own script averages over energy, so counts and shares are approximate.", "A shell's centre is the mean energy of the middle 80% of its filled states, over all its element's atoms, and its marks are the means around their 10% and 90% points. Its count includes its share of the bonds, so a formally empty shell has one too.", "Energies are from the Fermi level, and states are counted down to −12 eV, or −17 for La 5d, In 5s and In 5p. A shell may have gaps between its marks, so its centre is a mean and needn't be a level. Weight in a distant band can pull a mark far out, and the centre too.", "Densities of states are of both spins, and are converged to about 5%, except beside narrow peaks and in dips. Those at the Fermi level are averaged over about 0.1 eV, so beside a steep edge they take in its tail.", "The rest of the states lies in shells that aren't named, such as most elements' outer s, or in no orbital, as between the atoms. Most metals' empty p shells aren't projected on, so their neighbours' counts and shares take in part of that weight.", "The d shell of La is wide enough to take in part of the neighbours' states, so its weight in the filled states and at the Fermi level can be too high.", "The f shell of La is empty in the free atom, so its count is mixed in from other states, and its weight in the filled states and at the Fermi level depends much on the projection.", "These states are calculated without spin–orbit coupling, which would split In 5p.", "The remaining notes are on the crystal's structure and ground state.", "r²SCAN can give a metal moments that are too large, or that the real one lacks, and can choose the wrong order."], "structure": {"cell": {"a": 4.792, "c": 12.436}, "sites": [["La", "2g", 0, 0, 0.3077], ["Mn", "1a", 0, 0, 0], ["In", "2e", 0, 0.5, 0.5], ["In", "2h", 0.5, 0.5, 0.3092], ["In", "4i", 0, 0.5, 0.122]], "relaxed_in": "r²SCAN", "starting_structure": "a guess, made by putting other elements into a known structure and scaling its cell"}, "values": {"filled_shells": {"La 5d": {"electrons_per_atom": 2.5, "centre_eV": -2.25, "lower_mark_eV": -5.8, "upper_mark_eV": -0.5}, "La 4f": {"electrons_per_atom": 0.1, "centre_eV": -1.17, "lower_mark_eV": -3.8, "upper_mark_eV": -0.1}, "Mn 3d": {"electrons_per_atom": 5.6, "centre_eV": -3.24, "lower_mark_eV": -4.2, "upper_mark_eV": -1.2}, "In 5s": {"electrons_per_atom": 1.2, "centre_eV": -5.32, "lower_mark_eV": -7.8, "upper_mark_eV": -2.1}, "In 5p": {"electrons_per_atom": 1.9, "centre_eV": -2.72, "lower_mark_eV": -6.7, "upper_mark_eV": -0.6}}, "states_at_the_fermi_level_per_eV_per_atom": 0.37, "mean_states_per_eV_per_atom_in_ranges_from_the_fermi_level": {"−1.5 to 0 eV": 0.54, "−0.3 to 0 eV": 0.41, "0 to 0.3 eV": 0.42, "0 to 1.5 eV": 0.59}, "shares_at_the_fermi_level_percent": {"In 5p": 48, "La 5d": 20, "In 5s": 12, "Mn 3d": 11, "La 4f": 5, "the rest": 3}, "states_at_the_fermi_level_per_eV_per_atom_of_its_element": {"La 5d": 0.41, "La 4f": 0.11, "Mn 3d": 0.43, "In 5s": 0.063, "In 5p": 0.24}}, "ground_state": {"method": "r²SCAN", "program": "our DFT code", "energy_above_hull_meV_per_atom": 0, "magnetic_order": "antiferromagnetic"}, "notes_on_the_results": {"notes": ["Within 1.5 eV of the Fermi level the density of states, per eV and atom and averaged over about 0.1 eV, is highest (0.87) at −1.45 eV. It stays above half of that from −2.08 to −0.58 eV, which reaches beyond those 1.5 eV. Within 1.5 eV of the Fermi level it is lowest (0.37) at the Fermi level."]}, "run_times": {"this_property": ["Our DFT code, r²SCAN single point with density of states (22 atoms, 192 k-points, 588-point k-mesh for the density of states, spin-polarised): 2.1 min on 16 vCPUs (Intel Xeon)."]}}